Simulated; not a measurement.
{"property": "wetting of a surface by a metal: the energies of its first pseudomorphic layers", "metal": "Ti", "substrate": "Rh(111)", "series": ["Whole layers on Rh(111), by the metal", "Whole layers of Ti, by the substrate"], "slab": "The slab was cut from the bulk crystal, and its lowest 2 atoms are held. Its cell has 8 atoms.", "method": "Plane-wave PAW DFT, with a dipole correction, a 18×18 k-mesh and 0.15 eV of Gaussian smearing, from which the energies are extrapolated to none. r²SCAN+rVV10 (cutoff 450 eV) chose the structures. PBEsol (420 eV), rev-vdW-DF2 (420 eV) and RPBE (420 eV) relaxed those again wherever they give a value, with no wider search. Each of these has its own lattice constant. In the DFT code each final energy had a search for lower electronic states with collinear spins, which doesn't try every magnetic order. There is no spin–orbit, zero-point or thermal term, and no vibrations were calculated. The free atom is in each method's lowest state, which needn't be the real atom's.", "search": "Each layer has one atom in the face's smallest cell. It was relaxed from each deep hollow of the best stack so far. Each method then relaxed the best again from a shifted start with no symmetry, while the other places may be saddles. The buried layer began as the first, with its atom and the substrate's top one swapped. The face's smallest cell allows nothing with a longer period, such as a slightly denser or looser layer, a dislocation, a ripple, or an alloy or antiferromagnetic order within a layer, any of which could lie lower. The clean face is unreconstructed too, which favours wetting where the real one reconstructs.", "definitions": "A layer's energy is the best stack's with it less the best without it, for each atom, over the unstrained bulk metal. If the first is negative, a whole layer is lower than large islands on this bare surface, so the metal wets it in equilibrium. If it's positive, this pseudomorphic layer alone doesn't wet.", "known_errors": "This method missed our own mark against measurements. In r²SCAN+rVV10 the first layer's sign gave the observed growth in 29 of 35 pairs, and wrongly said 'wets' in 1 and 'does not wet' in 5, while guessing that metals alone are wetted gets 29. Most of the latter misses are cobalt's. Real growth needn't be in equilibrium, and no nitride or carbide was among those pairs. On twelve of their own faces, metals' layers, which should be zero, were within 0.04 eV of it (about 1% of their cohesive energies). The smallest cell can hold a layer that isn't stable. Growing a stack layer by layer can miss a lower one. ", "doubts": ["Some of these results are doubtful; see the notes after them."], "layers'_energies_over_the_bulk_metal_eV": {"layer 1": {"r²SCAN+rVV10": -0.41, "PBEsol": -0.38, "rev-vdW-DF2": -0.38, "RPBE": -0.27}, "layer 2": {"r²SCAN+rVV10": 0.13, "PBEsol": 0.07, "rev-vdW-DF2": 0.04, "RPBE": 0.1}, "layer 3": {"r²SCAN+rVV10": 0.24, "PBEsol": 0.18, "rev-vdW-DF2": 0.18, "RPBE": 0.2}}, "agreement_on_the_sign": {"layer 1": "all 4 methods agree", "layer 2": "too close to tell, as a value is within 0.04 eV of zero", "layer 3": "all 4 methods agree"}, "first_layer's_change_of_the_surface_energy_J_per_m2": {"r²SCAN+rVV10": -1.05, "PBEsol": -0.98, "rev-vdW-DF2": -0.98, "RPBE": -0.67}, "first_layer's_binding_against_free_atoms_eV": {"r²SCAN+rVV10": 5.28, "PBEsol": 6.2, "rev-vdW-DF2": 5.77, "RPBE": 5.08}, "first_layer_buried_under_the_substrate's_top_layer_over_lying_on_it_eV": {"r²SCAN+rVV10": -0.99, "PBEsol": -0.96, "rev-vdW-DF2": -0.99, "RPBE": -1.04}, "free_atom's_unpaired_electrons": {"r²SCAN+rVV10": 4.0, "PBEsol": 4.0, "rev-vdW-DF2": 3.5, "RPBE": 3.7}, "bulk_metal_cohesive_energy_eV": {"r²SCAN+rVV10": 4.87, "PBEsol": 5.82, "rev-vdW-DF2": 5.38, "RPBE": 4.81}, "in_r²SCAN+rVV10": {"surface_cell_ang": [[2.679, 0.0], [1.339, 2.32]], "bulk_metal": "hcp, with a = 2.928 Å and c = 4.625 Å", "principal_strains_of_the_layers_percent": {"against its own hcp (0001)": [-8.5, -8.5]}, "clean_slab": {"work_function_eV": 5.24}, "with 1 layer": {"neighbours_beneath_from_the_first_layer_up": ["3 Rh at 2.64 Å, and straight above Rh at a depth of 4.38 Å"], "bader_charges_from_the_first_layer_up_e": [0.49], "Hirshfeld_moments_from_the_first_layer_up_muB": [1.26], "top_layer's_d_band_centre_within_-10_to_8_eV_of_the_Fermi_level_eV": 1.32, "work_function_eV": 4.38, "atoms_ang": ["Rh 1.339 0.773 2.000", "Rh 2.679 1.547 4.187", "Rh 0.000 0.000 6.352", "Rh 1.339 0.774 8.551", "Rh 2.679 1.547 10.740", "Rh 0.000 0.000 12.920", "Rh 1.339 0.774 15.098", "Rh 2.678 1.548 17.346", "Ti 5.357 3.097 19.483"]}, "with 2 layers": {"neighbours_beneath_from_the_first_layer_up": ["3 Rh at 2.64 Å, and straight above Rh at a depth of 4.39 Å", "3 Ti at 2.81 Å, and straight above Rh at a depth of 8.92 Å"], "top_layer's_other_places_over_this_one_eV": {"3 Ti at 2.82 Å, and straight above Rh at a depth of 4.52 Å": 0.01}, "Hirshfeld_moments_from_the_first_layer_up_muB": [-0.06, 0.98], "top_layer's_d_band_centre_within_-10_to_8_eV_of_the_Fermi_level_eV": 1.4, "work_function_eV": 4.49, "atoms_ang": ["Rh 1.339 0.773 2.000", "Rh 2.679 1.547 4.187", "Rh 0.000 0.000 6.353", "Rh 1.339 0.774 8.551", "Rh 2.678 1.547 10.741", "Rh -0.001 0.001 12.920", "Rh 1.339 0.774 15.102", "Rh 2.678 1.548 17.349", "Ti 5.356 3.096 19.493", "Ti 8.035 4.642 21.838"]}, "with 3 layers": {"neighbours_beneath_from_the_first_layer_up": ["3 Rh at 2.65 Å, and straight above Rh at a depth of 4.40 Å", "3 Ti at 2.89 Å, and straight above Rh at a depth of 9.02 Å", "3 Ti at 2.94 Å, and straight above Ti at a depth of 4.94 Å"], "top_layer's_other_places_over_this_one_eV": {"3 Ti at 2.93 Å, and straight above Rh at a depth of 7.07 Å": 0.01}, "Hirshfeld_moments_from_the_first_layer_up_muB": [-0.04, 0.01, -0.84], "top_layer's_d_band_centre_within_-10_to_8_eV_of_the_Fermi_level_eV": 1.36, "work_function_eV": 4.57, "atoms_ang": ["Rh 1.339 0.773 2.000", "Rh 2.679 1.547 4.187", "Rh 0.000 0.000 6.353", "Rh 1.340 0.772 8.551", "Rh 2.679 1.545 10.741", "Rh 0.001 -0.002 12.921", "Rh 1.340 0.771 15.102", "Rh 2.680 1.544 17.345", "Ti 5.358 3.090 19.500", "Ti 8.036 4.636 21.944", "Ti 9.377 5.410 24.439"]}, "with the buried layer": {"top_atoms_ang": ["Rh -0.002 -0.001 12.904", "Rh 1.336 0.772 15.185", "Ti 2.676 1.547 17.334", "Rh 4.016 2.320 19.394"]}}, "notes_on_the_results": {"doubts": ["The clean slab is magnetic in r²SCAN+rVV10, which may be an artefact, and the energies there include whatever of that magnetism the metal quenches."]}, "run_times": ["r²SCAN+rVV10 relaxation of a bulk metal in the DFT code, 2 runs (1 to 2 atoms): 9 to 12 s each on 8 vCPUs (AMD EPYC).", "r²SCAN+rVV10 relaxation of a clean slab (8 atoms): 145 s on 16 vCPUs (AMD EPYC).", "r²SCAN+rVV10 relaxation of whole layers, with the search for lower states, in the DFT code, 8 runs (9 to 11 atoms): 436 to 1,033 s each on 8 vCPUs (AMD EPYC).", "r²SCAN+rVV10 relaxation of whole layers from a shifted start, with no symmetry, in the DFT code, 4 runs (9 to 11 atoms): 185 to 293 s each on 8 vCPUs (AMD EPYC).", "PBEsol relaxation of a bulk metal in the DFT code, 2 runs (1 to 2 atoms): 8 to 9 s each on 8 vCPUs (AMD EPYC).", "PBEsol relaxation of a clean slab (8 atoms): 5 s on 16 vCPUs (AMD EPYC).", "PBEsol relaxation of whole layers, with the search for lower states, in the DFT code, 4 runs (9 to 11 atoms): 131 to 346 s each on 8 vCPUs (AMD EPYC).", "PBEsol relaxation of whole layers from a shifted start, with no symmetry, in the DFT code, 4 runs (9 to 11 atoms): 39 to 347 s each on 8 vCPUs (AMD EPYC).", "rev-vdW-DF2 relaxation of a bulk metal in the DFT code, 2 runs (1 to 2 atoms): 8 to 9 s each on 8 vCPUs (AMD EPYC).", "rev-vdW-DF2 relaxation of a clean slab (8 atoms): 6 s on 16 vCPUs (AMD EPYC).", "rev-vdW-DF2 relaxation of whole layers, with the search for lower states, in the DFT code, 4 runs (9 to 11 atoms): 125 to 433 s each on 8 vCPUs (AMD EPYC).", "rev-vdW-DF2 relaxation of whole layers from a shifted start, with no symmetry, in the DFT code, 4 runs (9 to 11 atoms): 73 to 337 s each on 8 vCPUs (AMD EPYC).", "RPBE relaxation of a bulk metal in the DFT code, 2 runs (1 to 2 atoms): 8 to 9 s each on 8 vCPUs (AMD EPYC).", "RPBE relaxation of a clean slab (8 atoms): 5 s on 16 vCPUs (AMD EPYC).", "RPBE relaxation of whole layers, with the search for lower states, in the DFT code, 4 runs (9 to 11 atoms): 164 to 285 s each on 8 vCPUs (AMD EPYC).", "RPBE relaxation of whole layers from a shifted start, with no symmetry, in the DFT code, 4 runs (9 to 11 atoms): 48 to 255 s each on 8 vCPUs (AMD EPYC).", "r²SCAN+rVV10 single point of a clean slab, with the search for lower states, in the DFT code (8 atoms): 157 s on 16 vCPUs (AMD EPYC).", "r²SCAN+rVV10 states of a free atom in the DFT code (1 atoms): 146 s on 8 vCPUs (AMD EPYC).", "PBEsol single point of a clean slab, with the search for lower states, in the DFT code (8 atoms): 37 s on 16 vCPUs (AMD EPYC).", "PBEsol states of a free atom in the DFT code (1 atoms): 24 s on 8 vCPUs (AMD EPYC).", "rev-vdW-DF2 single point of a clean slab, with the search for lower states, in the DFT code (8 atoms): 48 s on 16 vCPUs (AMD EPYC).", "rev-vdW-DF2 states of a free atom in the DFT code (1 atoms): 72 s on 8 vCPUs (AMD EPYC).", "RPBE single point of a clean slab, with the search for lower states, in the DFT code (8 atoms): 50 s on 16 vCPUs (AMD EPYC).", "RPBE states of a free atom in the DFT code (1 atoms): 65 s on 8 vCPUs (AMD EPYC)."]}